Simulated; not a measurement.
{"material": "amorphous Ga₁₄As₇Te₇₉", "family": "chalcogenide glasses", "design": {"Ge": 0, "As": 7, "Sb": 0, "Si": 0, "Ga": 14, "chalcogens": {"Te": 100}}, "nominal_atomic_percent": {"Ga": 14, "As": 7, "Te": 79.0}, "method": "One small cell of this glass, which a learned potential quenched from the melt. r²SCAN-D3 in the DFT code relaxed the atoms without spin, in a cell whose volume the potential had set, and HSE06 was run on the result. A gap lies between a cell's highest filled and lowest empty levels at Γ. The gap without tail states leaves about four orbitals per hundred atoms out of each band. The formation energy is from the elements' crystals, with no correction. The quench is many orders of magnitude faster than any real melt's, and the glass has no hydrogen or pores, so a deposited film may be denser or lighter. This composition may crystallise or unmix when it is really melted. In tests r²SCAN-D3 lowered the potential's resting cells by 20 to 75 meV/atom, so the potential's structures are approximate.", "check_against_measurements": "None of these values has been checked against measurements.", "atoms_in_the_cell": {"As": 5, "Ga": 11, "Te": 62}, "shows_crystalline_order": false, "formation_energy_ev_per_atom": -0.024, "r2scan_gap_ev": 0.128, "r2scan_gap_without_tail_states_ev": 0.922, "hse06_gap_ev": 0.199, "hse06_gap_without_tail_states_ev": 1.218, "relaxation": {"converged": true, "steps": 37, "energy_change_ev": -3.46, "largest_force_left_ev_per_angstrom": 0.039}, "structure_from_the_learned_potential": {"cubic_cell_side_angstrom": 13.978, "positions_angstrom": {"As": [[3.595, 6.025, 4.516], [3.832, 4.757, 9.056], [12.833, 2.37, 13.743], [3.02, 12.1, 0.246], [7.401, 0.4, 0.704]], "Ga": [[4.819, 8.491, 7.46], [9.932, 0.576, 11.558], [3.215, 0.217, 4.671], [6.365, 11.288, 8.888], [13.66, 4.052, 7.97], [8.087, 4.105, 4.737], [9.941, 3.331, 7.368], [3.036, 6.829, 0.969], [1.592, 9.433, 2.964], [5.173, 5.475, 12.682], [11.148, 4.498, 10.625]], "Te": [[1.467, 1.887, 13.623], [12.195, 2.032, 11.134], [11.043, 11.208, 3.454], [1.616, 3.285, 9.638], [1.369, 10.932, 5.094], [4.63, 12.0, 4.694], [12.475, 12.049, 9.11], [10.288, 5.431, 5.638], [3.271, 11.471, 11.632], [4.858, 1.018, 1.127], [8.001, 1.956, 12.631], [0.584, 4.498, 5.582], [8.168, 10.689, 7.041], [1.212, 2.636, 2.339], [10.319, 12.251, 12.794], [11.628, 8.203, 12.1], [6.712, 13.826, 9.465], [8.438, 1.833, 5.892], [4.814, 3.252, 7.073], [1.26, 13.882, 2.902], [9.912, 7.431, 2.018], [7.595, 7.966, 0.574], [4.024, 8.246, 3.011], [7.748, 5.988, 12.657], [7.149, 13.043, 4.033], [4.398, 4.639, 1.042], [8.346, 10.86, 2.789], [12.232, 4.032, 4.152], [10.223, 3.409, 1.56], [8.809, 4.105, 9.571], [11.182, 5.638, 13.01], [1.872, 13.603, 10.684], [2.711, 7.114, 6.709], [7.007, 12.174, 13.215], [0.974, 10.501, 0.665], [1.666, 0.651, 6.747], [6.021, 5.49, 5.776], [9.473, 13.554, 9.163], [12.257, 13.968, 0.828], [12.872, 0.424, 5.223], [5.206, 10.754, 0.891], [1.731, 7.306, 10.873], [5.035, 3.485, 11.012], [10.295, 0.811, 2.635], [0.175, 9.833, 8.855], [3.756, 0.546, 8.636], [1.102, 4.873, 12.06], [13.424, 9.294, 6.235], [12.503, 6.063, 9.06], [11.435, 9.346, 0.688], [13.76, 7.576, 3.339], [3.874, 7.882, 12.616], [6.166, 7.367, 9.429], [6.972, 9.625, 10.831], [4.866, 2.048, 3.766], [10.947, 12.497, 5.939], [13.084, 12.357, 11.819], [3.895, 10.802, 8.218], [7.619, 4.017, 2.193], [0.489, 6.244, 0.972], [6.688, 8.887, 5.605], [12.138, 1.865, 7.795]]}}, "structure_relaxed_by_dft": {"cubic_cell_side_angstrom": 13.978, "positions_angstrom": {"As": [[2.426, 6.101, 4.798], [3.878, 4.913, 9.442], [12.63, 2.316, 13.706], [2.965, 11.926, 0.14], [7.542, 0.231, 0.812]], "Ga": [[4.786, 8.332, 7.552], [9.745, 0.464, 11.522], [3.045, 0.102, 4.697], [6.385, 11.197, 8.806], [13.974, 4.029, 7.823], [7.768, 4.33, 4.703], [9.764, 3.382, 7.432], [3.55, 6.849, 1.094], [1.697, 9.421, 2.822], [5.607, 5.342, 12.807], [11.391, 4.379, 10.558]], "Te": [[1.231, 1.888, 13.55], [12.192, 1.754, 11.156], [10.728, 11.682, 3.149], [1.731, 3.171, 9.695], [0.776, 11.105, 4.58], [4.218, 11.705, 4.695], [11.784, 11.631, 8.824], [9.631, 5.773, 6.092], [3.233, 11.272, 11.512], [5.034, 0.837, 1.365], [8.256, 2.067, 12.955], [1.43, 3.775, 5.557], [7.942, 10.733, 6.673], [1.287, 2.961, 2.167], [9.561, 11.923, 12.428], [11.912, 8.221, 12.168], [6.711, 13.732, 9.218], [8.285, 2.018, 5.775], [5.535, 3.77, 7.797], [1.104, 0.073, 2.871], [9.767, 7.863, 1.924], [7.971, 8.479, 13.86], [4.159, 8.562, 2.921], [8.119, 6.07, 12.557], [6.784, 12.778, 4.569], [4.962, 4.629, 1.338], [8.034, 10.904, 2.8], [11.882, 4.846, 4.758], [10.76, 4.026, 2.36], [8.942, 3.944, 9.834], [11.618, 5.507, 12.936], [1.773, 13.372, 10.58], [2.481, 7.071, 7.221], [6.432, 12.727, 12.897], [1.239, 9.969, 0.335], [1.554, 0.382, 6.879], [5.421, 5.281, 5.442], [9.507, 13.911, 8.939], [11.771, 0.135, 0.867], [13.129, 0.902, 5.045], [5.307, 10.821, 0.746], [1.73, 7.334, 11.092], [5.077, 3.359, 11.233], [10.126, 1.344, 2.827], [0.053, 9.835, 8.513], [3.677, 0.516, 8.863], [1.26, 4.742, 12.075], [13.248, 9.207, 5.983], [12.751, 6.007, 8.946], [11.937, 9.217, 0.798], [0.253, 7.31, 3.534], [4.124, 7.606, 12.541], [6.316, 7.153, 9.359], [7.562, 9.438, 10.383], [4.896, 1.82, 3.945], [11.413, 12.672, 5.704], [12.258, 11.543, 11.622], [3.922, 10.678, 8.228], [7.777, 4.766, 2.126], [1.037, 5.97, 1.083], [6.75, 8.432, 5.749], [12.134, 2.118, 7.64]]}}, "run_times": ["a learned potential's quench at 0.5 K/ps in LAMMPS, 4 melts to a run, 4 runs (400 atoms): 3,844 to 3,892 s each on 4 vCPUs (Intel Xeon).", "a learned potential's quench of 6 small cells in LAMMPS (78 atoms): 267 s on 4 vCPUs (AMD EPYC).", "r²SCAN-D3 relaxation, 6 runs (77 to 83 atoms): 457 to 760 s each on 16 vCPUs (AMD EPYC, Intel Xeon).", "r²SCAN-D3 single point, 6 runs (77 to 83 atoms): 12 to 41 s each on 16 vCPUs (AMD EPYC, Intel Xeon).", "HSE06 single point, 6 runs (77 to 83 atoms): 31 to 64 s each on 16 vCPUs (AMD EPYC, Intel Xeon)."]}